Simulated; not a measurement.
{"series": "Wet etching by OH⁻ with N(CH₃)₄⁺, with 3 further water molecules: A bond on an edge of a ten-atom cage cut from silicon and capped with H, as on a (100) face", "what_changes": "the centre's groups", "about": "These values are gathered from the members' own records, and the series may have further members that aren't given here. A pair of members is compared in the methods that have both. The methods disagree on it if two put it in opposite orders, each by more than any stated margin, and it's otherwise too close to tell if one is within that margin. Signs are counted likewise. A percentage is null where the mean size is within the margin. Agreement between methods doesn't show that they're right.", "quantities": [{"quantity": "the free-energy barrier at 25 °C, in kJ/mol, as the largest rise from the separate reactants, their complex or an intermediate", "methods_and_checks": ["Each cluster is a free molecule, whose name gives the bond that breaks after a dash, or as atoms 1 and 2 of its SMILES, and one step's rate isn't a film's etch rate. The functionals' values are def2-TZVPD single points by PySCF 2.15.1, in SMD water unless another continuum is named, on B3LYP-D4's structures, which a learned potential proposed, and with B3LYP-D4's vibrations. Any CCSD(T) is Psi4 1.11's DLPNO, with MP2's correction to the basis limit and ωB97M-V's solvation. The separate reactants are the cluster alone, and the etchant with its waters, each at 1 mol/L but for water, which is pure. Every method's barrier is along the path whose top is the lowest found by ωB97M-V, though it may start from a minimum beside that path, and every method's highest free energy is on that same path, which needn't be the lowest by the other methods. These calculations missed their check against measurements. ωB97M-V's barriers are 13 kJ/mol (17%) off on average for molecules in water, and order 49 of 53 clearly different pairs rightly, but its differences are about as far off as the measured ones are large. Against films' etch rates it's 27 kJ/mol (30%) off for Si, Ge and their compounds, and 44 (54%) too low for metals' oxides. It orders only 24 of 35 clear pairs of films rightly, and wrongly makes nitride faster than silica in dilute HF, and Ge slower than Si in H₂O₂.", "Water's own path also runs in such a bath, so a barrier above water's doesn't mean that this etchant slows the step.", "The etchant's parts start together, and the cost of bringing them together from a dilute bath is left out."], "members": [{"member": "SiH₂–Si on an edge of a ten-atom cage cut from silicon and capped with H, as on a (100) face", "note": "Associative. Its zero leaves out the coming together of C₄H₁₂N⁺ and OH⁻ from a dilute bath, whose free energy is +6 kJ/mol by ωB97M-V at 1 mol/L, from three waters round each.", "ωB97M-V": 37.6, "PBE0-D3(BJ)": 45.0, "r²SCAN-D4": 45.1, "LC-ωPBE-D3(BJ)": 56.7, "ωB97M-V in C-PCM": 35.0}, {"member": "SiH(OH)–Si on an edge of a ten-atom cage cut from silicon and capped with H, as on a (100) face", "note": "Associative. Its zero leaves out the coming together of C₄H₁₂N⁺ and OH⁻ from a dilute bath, whose free energy is +6 kJ/mol by ωB97M-V at 1 mol/L, from three waters round each.", "ωB97M-V": 50.9, "PBE0-D3(BJ)": 59.6, "r²SCAN-D4": 55.3, "LC-ωPBE-D3(BJ)": 52.0, "ωB97M-V in C-PCM": 43.9}, {"member": "SiHF–Si on an edge of a ten-atom cage cut from silicon and capped with H, as on a (100) face", "note": "Associative. Its zero leaves out the coming together of C₄H₁₂N⁺ and OH⁻ from a dilute bath, whose free energy is +6 kJ/mol by ωB97M-V at 1 mol/L, from three waters round each. Its record lists a doubt.", "ωB97M-V": 23.9, "PBE0-D3(BJ)": 30.1, "r²SCAN-D4": 28.2, "LC-ωPBE-D3(BJ)": 27.7, "ωB97M-V in C-PCM": 35.0}, {"member": "Si(OH)₂–Si on an edge of a ten-atom cage cut from silicon and capped with H, as on a (100) face", "note": "Associative. Its zero leaves out the coming together of C₄H₁₂N⁺ and OH⁻ from a dilute bath, whose free energy is +6 kJ/mol by ωB97M-V at 1 mol/L, from three waters round each.", "ωB97M-V": 56.3, "PBE0-D3(BJ)": 61.9, "r²SCAN-D4": 59.6, "LC-ωPBE-D3(BJ)": 57.6, "ωB97M-V in C-PCM": 58.4}, {"member": "Si(OH)F–Si on an edge of a ten-atom cage cut from silicon and capped with H, as on a (100) face", "note": "Associative. Its zero leaves out the coming together of C₄H₁₂N⁺ and OH⁻ from a dilute bath, whose free energy is +6 kJ/mol by ωB97M-V at 1 mol/L, from three waters round each.", "ωB97M-V": 55.9, "PBE0-D3(BJ)": 61.3, "r²SCAN-D4": 52.7, "LC-ωPBE-D3(BJ)": 57.1, "ωB97M-V in C-PCM": 51.1}, {"member": "SiF₂–Si on an edge of a ten-atom cage cut from silicon and capped with H, as on a (100) face", "note": "Associative. Its zero leaves out the coming together of C₄H₁₂N⁺ and OH⁻ from a dilute bath, whose free energy is +6 kJ/mol by ωB97M-V at 1 mol/L, from three waters round each. Its record lists a doubt.", "ωB97M-V": 33.9, "PBE0-D3(BJ)": 40.8, "r²SCAN-D4": 38.2, "LC-ωPBE-D3(BJ)": 37.3, "ωB97M-V in C-PCM": 40.4}], "agreement": {"margin": 4.0, "all methods": {"on_each_member's_sign": {"agree": 6, "disagree": 0}, "on_each_pair's_order": {"agree": 6, "disagree": 2, "too_close_to_tell": 7}}, "PBE0-D3(BJ) against ωB97M-V": {"on_each_member's_sign": {"agree": 6, "disagree": 0}, "on_each_pair's_order": {"agree": 11, "disagree": 0, "too_close_to_tell": 4}, "mean_difference": 6.7, "mean_absolute_difference_as_percent_of_the_mean_size": 15.6, "mean_absolute_difference_in_changes_between_members_as_percent_of_their_mean_size": 9.4}, "r²SCAN-D4 against ωB97M-V": {"on_each_member's_sign": {"agree": 6, "disagree": 0}, "on_each_pair's_order": {"agree": 12, "disagree": 0, "too_close_to_tell": 3}, "mean_difference": 3.43, "mean_absolute_difference_as_percent_of_the_mean_size": 10.4, "mean_absolute_difference_in_changes_between_members_as_percent_of_their_mean_size": 23.5}, "LC-ωPBE-D3(BJ) against ωB97M-V": {"on_each_member's_sign": {"agree": 6, "disagree": 0}, "on_each_pair's_order": {"agree": 10, "disagree": 1, "too_close_to_tell": 4}, "mean_difference": 4.98, "mean_absolute_difference_as_percent_of_the_mean_size": 11.6, "mean_absolute_difference_in_changes_between_members_as_percent_of_their_mean_size": 41.4}, "ωB97M-V in C-PCM against ωB97M-V": {"on_each_member's_sign": {"agree": 6, "disagree": 0}, "on_each_pair's_order": {"agree": 11, "disagree": 0, "too_close_to_tell": 4}, "mean_difference": 0.883, "mean_absolute_difference_as_percent_of_the_mean_size": 13.2, "mean_absolute_difference_in_changes_between_members_as_percent_of_their_mean_size": 53.5}}}, {"quantity": "the path's highest free energy above the separate reactants at 25 °C, in kJ/mol", "methods_and_checks": ["Each cluster is a free molecule, whose name gives the bond that breaks after a dash, or as atoms 1 and 2 of its SMILES, and one step's rate isn't a film's etch rate. The functionals' values are def2-TZVPD single points by PySCF 2.15.1, in SMD water unless another continuum is named, on B3LYP-D4's structures, which a learned potential proposed, and with B3LYP-D4's vibrations. Any CCSD(T) is Psi4 1.11's DLPNO, with MP2's correction to the basis limit and ωB97M-V's solvation. The separate reactants are the cluster alone, and the etchant with its waters, each at 1 mol/L but for water, which is pure. Every method's barrier is along the path whose top is the lowest found by ωB97M-V, though it may start from a minimum beside that path, and every method's highest free energy is on that same path, which needn't be the lowest by the other methods. These calculations missed their check against measurements. ωB97M-V's barriers are 13 kJ/mol (17%) off on average for molecules in water, and order 49 of 53 clearly different pairs rightly, but its differences are about as far off as the measured ones are large. Against films' etch rates it's 27 kJ/mol (30%) off for Si, Ge and their compounds, and 44 (54%) too low for metals' oxides. It orders only 24 of 35 clear pairs of films rightly, and wrongly makes nitride faster than silica in dilute HF, and Ge slower than Si in H₂O₂.", "Water's own path also runs in such a bath, so a barrier above water's doesn't mean that this etchant slows the step.", "The etchant's parts start together, and the cost of bringing them together from a dilute bath is left out."], "members": [{"member": "SiH₂–Si on an edge of a ten-atom cage cut from silicon and capped with H, as on a (100) face", "ωB97M-V": 37.6, "PBE0-D3(BJ)": 45.0, "r²SCAN-D4": 45.1, "LC-ωPBE-D3(BJ)": 56.7, "ωB97M-V in C-PCM": 35.0}, {"member": "SiH(OH)–Si on an edge of a ten-atom cage cut from silicon and capped with H, as on a (100) face", "ωB97M-V": 26.4, "PBE0-D3(BJ)": 33.8, "r²SCAN-D4": 28.5, "LC-ωPBE-D3(BJ)": 32.2, "ωB97M-V in C-PCM": 22.4}, {"member": "SiHF–Si on an edge of a ten-atom cage cut from silicon and capped with H, as on a (100) face", "ωB97M-V": 23.9, "PBE0-D3(BJ)": 30.1, "r²SCAN-D4": 28.2, "LC-ωPBE-D3(BJ)": 25.7, "ωB97M-V in C-PCM": 35.0}, {"member": "Si(OH)₂–Si on an edge of a ten-atom cage cut from silicon and capped with H, as on a (100) face", "ωB97M-V": 31.4, "PBE0-D3(BJ)": 35.0, "r²SCAN-D4": 31.3, "LC-ωPBE-D3(BJ)": 38.8, "ωB97M-V in C-PCM": 24.9}, {"member": "Si(OH)F–Si on an edge of a ten-atom cage cut from silicon and capped with H, as on a (100) face", "ωB97M-V": 20.2, "PBE0-D3(BJ)": 24.8, "r²SCAN-D4": 17.2, "LC-ωPBE-D3(BJ)": 25.2, "ωB97M-V in C-PCM": 15.2}, {"member": "SiF₂–Si on an edge of a ten-atom cage cut from silicon and capped with H, as on a (100) face", "ωB97M-V": 33.9, "PBE0-D3(BJ)": 40.8, "r²SCAN-D4": 38.2, "LC-ωPBE-D3(BJ)": 37.3, "ωB97M-V in C-PCM": 40.4}], "agreement": {"margin": 4.0, "all methods": {"on_each_member's_sign": {"agree": 6, "disagree": 0}, "on_each_pair's_order": {"agree": 8, "disagree": 3, "too_close_to_tell": 4}}, "PBE0-D3(BJ) against ωB97M-V": {"on_each_member's_sign": {"agree": 6, "disagree": 0}, "on_each_pair's_order": {"agree": 10, "disagree": 0, "too_close_to_tell": 5}, "mean_difference": 6.02, "mean_absolute_difference_as_percent_of_the_mean_size": 20.8, "mean_absolute_difference_in_changes_between_members_as_percent_of_their_mean_size": 23.0}, "r²SCAN-D4 against ωB97M-V": {"on_each_member's_sign": {"agree": 6, "disagree": 0}, "on_each_pair's_order": {"agree": 9, "disagree": 0, "too_close_to_tell": 6}, "mean_difference": 2.52, "mean_absolute_difference_as_percent_of_the_mean_size": 12.3, "mean_absolute_difference_in_changes_between_members_as_percent_of_their_mean_size": 55.7}, "LC-ωPBE-D3(BJ) against ωB97M-V": {"on_each_member's_sign": {"agree": 6, "disagree": 0}, "on_each_pair's_order": {"agree": 11, "disagree": 0, "too_close_to_tell": 4}, "mean_difference": 7.08, "mean_absolute_difference_as_percent_of_the_mean_size": 24.5, "mean_absolute_difference_in_changes_between_members_as_percent_of_their_mean_size": 81.4}, "ωB97M-V in C-PCM against ωB97M-V": {"on_each_member's_sign": {"agree": 6, "disagree": 0}, "on_each_pair's_order": {"agree": 8, "disagree": 1, "too_close_to_tell": 6}, "mean_difference": -0.0833, "mean_absolute_difference_as_percent_of_the_mean_size": 20.6, "mean_absolute_difference_in_changes_between_members_as_percent_of_their_mean_size": 101.6}}}]}